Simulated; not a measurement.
{"what": "One Ar atom of 50 eV hits bare Si(100), with buckled dimers (p(2×2)), after adding 13.5 F per nm², along the normal, as an ion from a plasma would", "aimed_at": "point 2 of an evenly scattered sequence", "series": "Other records change one of the energy, the projectile, the angle, the aim and the surface.", "method": "Born–Oppenheimer dynamics on r²SCAN forces from plane-wave PAW DFT in VASP, at a cutoff of 400 eV, with the PAW files Si_GW, H_GW, F_GW_new and Ar_GW, the Γ point, Gaussian smearing of 0.08 eV and no dipole correction. Our script moved the atoms by velocity Verlet, with a varying time step. The slab was relaxed in r²SCAN, to forces of 0.04 eV/Å, and starts at rest, with no thermal or zero-point motion. The Ar arrives as a neutral atom with 50 eV far from the surface, and stands for an ion that has been neutralised on its way in. The atoms at the slab's back are on weak springs, with friction and a mass of at least 16 daltons, so that they take up the shock as a deep solid would. Atoms over 6.1 Å to the side of the first contact have a weaker friction, which takes up what would have spread sideways, unless the projectile has touched them or they're off their sites. Spin-polarised states are tried as atoms come loose. They're also tried every 70 steps while a bond is broken. If a trial's state is lower, and the atom or group that gains the moment is loose, that gets the difference back as motion, having been pulled back by too high a state. Otherwise the difference is lost. Whatever comes clear of the slab is taken out of the cell, and its energy is corrected for the rest of its way by calculating it and the slab apart. The run ends 60 fs after the last atom had 1 eV or was on its way out, or at a limit of time or steps. It goes on for up to 510 fs after the hardest collision while a halogen, or a projectile heavier than He, is driven in and most of the energy is potential, since it may then rebound. If a bond has changed, an atom other than H is over 2 Å from its place, or the slab has gained or lost an atom, it's then relaxed with its back held, which is a sudden quench.", "surface": "The slab was cut from the bulk crystal, with 7 atomic layers and an H-capped back. The lowest 2 layers and their H are held. The p(2×2) buckling stands in for the real face's closely related c(4×2). The modified layer is the lowest of 15,369 structures that a search on learned potentials tried, of which r²SCAN+rVV10 in our DFT code relaxed and ranked the best. It needn't be the form that a plasma leaves. For this impact it was repeated sideways, to 2 times the area. The cell is Si₁₁₂F₃₂H₃₂, over 236 Å², and 10.9 Å thick. Here only 64 atoms count as its back, and the rest are free. Before the impact, as judged by distance, 32 of the cell's 32 F atoms are already bonded to the host (as 4 SiF, 8 SiF₂ and 4 SiF₃).", "known_errors": "This is one trajectory, and no yield or mean. The first collision changes smoothly with the aim and the energy, but what leaves and what damage stays can change wholly with a shift of a few tenths of an Å, as a real surface's vibrations would bring. The surface is undamaged, where one under a plasma is soon disordered. The electrons stay in their ground state, so an ion's neutralisation energy and any heating of the electrons are left out. Along the part of its path that lies no more than 1 Å outside the slab, Lindhard and Scharff's formula puts the projectile's loss to them at 3.0 eV (6% of its energy), which is only a rough guide for so slow an atom. The usual cells' sizes and frictions were tested with the learned potential NEP89 and a ZBL repulsion, on 780 impacts of Ar at 25 to 75 eV on 13 surfaces, against cells of about 800 to 1,500 atoms, which for the amorphous ones were wider but no deeper. The projectile's fate was the same in 97%, and the energy that it kept differed by a mean 0.4% of the impact's. Where either cell lost an atom off its top, both lost as many in about 70%. The counts of broken bonds differed by 28% of their mean. This sort of impact hasn't been checked against measurements.", "doubts": ["Some of these results are doubtful; see the notes after them."], "depths": "Depths count down from the host's top, which is the highest atom of its own elements in the slab at rest, outside any loose molecule, and are negative above that. Bonds are judged by distance.", "first_atoms_near_the_line_of_flight_in_r²SCAN": [{"atom": "F", "depth_Å": -0.95, "off_the_line_by_Å": 1.99, "bonded_to": "1 Si", "its_shortest_bond_Å": 1.57, "Bader_charge_e": -0.82}, {"atom": "F", "depth_Å": 0.22, "off_the_line_by_Å": 1.23, "bonded_to": "1 Si", "its_shortest_bond_Å": 1.61, "Bader_charge_e": -0.85}, {"atom": "Si", "depth_Å": 0.85, "off_the_line_by_Å": 1.82, "bonded_to": "2 Si and 2 F", "its_shortest_bond_Å": 1.59, "Bader_charge_e": 1.45}, {"atom": "Si", "depth_Å": 2.14, "off_the_line_by_Å": 1.65, "bonded_to": "4 Si", "its_shortest_bond_Å": 2.33}], "outcome_in_r²SCAN": "The Ar hasn't left by the end, when it's 0.5 Å beneath the host's top, with 0.3 eV of kinetic energy. Once relaxed it lies 2.2 Å above the host's top, 3.30 Å from the nearest F. Knocked off the top: SiF₂. Once relaxed, atoms of the slab that have moved by over 1 Å: 1 Si and 3 F (the deepest began 0.8 Å beneath the host's top), of which 1 took a like atom's place (1 with no change of bonds, as when a group turns). The furthest move is 6.95 Å. Bonds between its remaining atoms that are broken: 1 Si–Si and 1 Si–F. New ones: 2 Si–F (1.78 to 1.80 Å).", "the_trajectory_in_r²SCAN": {"fs": 700, "steps": 276, "the_projectile's_greatest_depth_Å": 3.04, "its_closest_approaches_Å": {"F": 1.62, "Si": 1.62}, "falls_to_a_lower_electronic_state": ["0.09 eV at 90 fs", "0.01 eV at 457 fs"], "what_came_clear": [{"what": "SiF₂", "through": "the top", "clear_after_fs": 577, "from_depths_Å": [1.0, 0.8, -0.5], "kinetic_energy_far_away_eV": 0.81, "degrees_from_the_normal": 2, "cost_of_the_rest_of_its_way_when_taken_out_eV": 0.03, "kinetic_energy_of_spinning_and_vibrating_then_eV": 0.5}], "greatest_kinetic_energy_of_one_of_the_slab's_atoms_eV": {"Si": {"in_the_trajectory": 9.74, "from_a_head-on_collision_of_two_free_atoms": 48.48}, "F": {"in_the_trajectory": 10.22, "from_a_head-on_collision_of_two_free_atoms": 43.68}}, "where_the_energy_is_at_the_end_eV": {"the_motion_of_all_that_left": 1.31, "the_motion_of_all_that_stayed": 7.59, "potential_energy": 13.84, "taken_up_by_friction": 27.54, "lost_in_changes_of_electronic_state": 0.14, "lost_by_the_total's_error": -0.42}, "some_steps": {"columns": ["fs", "the projectile's depth, Å", "its kinetic energy, eV", "its nearest atom, Å", "the slab's kinetic energy, eV", "the potential energy, eV"], "rows": [[0.8, -3.55, 50.02, "F 3.26", 0.0, -0.02], [5.0, -2.9, 49.98, "F 2.78", 0.0, 0.03], [9.2, -2.25, 49.6, "F 2.37", 0.0, 0.42], [13.4, -1.6, 47.98, "F 2.11", 0.06, 2.01], [17.8, -0.95, 43.03, "F 1.75", 0.71, 6.32], [21.5, -0.44, 37.03, "F 1.62", 4.04, 9.02], [22.5, -0.31, 35.96, "F 1.64", 5.49, 8.64], [27.5, 0.31, 32.84, "Si 1.99", 10.83, 6.39], [83.5, 2.92, 4.54, "Si 2.58", 18.16, 27.32], [226.3, 2.0, 1.57, "F 2.74", 13.45, 23.34], [445.3, 1.04, 0.19, "F 2.64", 9.69, 20.04], [697.3, 0.51, 0.32, "F 2.62", 7.08, 14.1]]}}, "the_hardest_collision": {"about": "The step with the greatest force on the projectile, before anything had left. Its potential energy counts from the slab at rest and the projectile far away, and is a single point in each method on r²SCAN's structures. ", "fs": 21.5, "depth_Å": -0.44, "nearest_atom": "F", "distance_Å": 1.62, "r²SCAN_force_eV_per_Å": 23.9, "the_projectile's_kinetic_energy_eV": 37.03, "potential_energy_eV": {"r²SCAN": 9.02, "r²SCAN+rVV10": 8.85, "PBEsol": 8.47, "RPBE": 9.72}, "the_methods'_spread": "1.25 eV, which is 2% of the impact's energy"}, "afterwards": {"about": "The slab was relaxed in r²SCAN to forces of 0.06 eV/Å, which can leave a few tenths of an eV of strain. The lasting energy is that of this slab, and of each atom or group that was taken out, relaxed and at rest, over the untouched slab's and the free projectile's. The other methods' are single points on r²SCAN's structures. One k-point couples the damage to its periodic images, so each method's value includes +0.37 eV, by which a shifted 2×2 mesh changes r²SCAN's on the same structures.", "lasting_energy_eV (negative is downhill)": {"r²SCAN": 6.31, "r²SCAN+rVV10": 6.53, "PBEsol": 5.47, "RPBE": 4.78}, "methods_on_its_sign": "they agree", "starting_places_with_no_like_atom_within_1_Å": "2 Si and 4 F", "the_projectile's_place": "0.11 5.86 2.22", "the_furthest_moves_of_over_1_Å": ["F from -0.99 -0.72 -0.22 to -7.33 -2.58 -2.39", "F from -2.65 3.16 0.35 to -2.22 0.87 0.80", "F from -0.43 4.04 -0.53 to -1.78 3.37 0.55", "Si from -0.01 -1.82 -0.85 to 1.01 -2.24 -0.80"]}, "starting_structure": {"about": "36 atoms at and beneath the first contact, relaxed in r²SCAN. All places are in Cartesian Å, with x and y from the aim, and z from the host's top. The line of flight crosses x = y = 0 at z = 2.95.", "cell": [[10.872, 10.872, 0.0], [-10.872, 10.872, 0.0], [0.0, 0.0, 24.9]], "r²SCAN_gap_on_these_k-points_eV": 1.62, "atoms": ["F 2.35 4.18 0.98", "F -0.57 1.90 0.95", "F -3.57 -1.15 0.93", "F 3.17 -2.46 0.59", "F 3.06 0.68 0.53", "F -2.53 -4.62 0.50", "F 0.55 -2.65 0.39", "F -4.69 1.03 0.37", "F -2.65 3.16 0.35", "Si 3.93 -3.72 0.00", "F -0.99 -0.72 -0.22", "Si -1.25 2.70 -0.23", "Si -4.31 -0.39 -0.23", "F -0.43 4.04 -0.53", "F 5.16 -1.08 -0.55", "F 1.52 2.21 -0.81", "Si -0.01 -1.82 -0.85", "Si 2.65 1.06 -0.96", "F -3.88 -3.03 -1.01", "Si -2.88 -4.30 -1.02", "Si 1.53 -0.61 -2.14", "Si 4.31 2.19 -2.16", "Si -1.17 -3.28 -2.23", "Si -1.65 1.69 -2.29", "Si -3.34 -0.04 -2.31", "Si 3.85 -3.75 -2.37", "Si -2.62 3.51 -3.47", "Si 0.27 -4.62 -3.48", "Si 0.16 0.77 -3.51", "Si 2.89 -1.95 -3.52", "Si -2.47 -1.85 -3.56", "Si 2.99 3.55 -3.59", "Si 1.52 2.20 -4.83", "Si 1.53 -3.24 -4.92", "Si -1.12 -0.55 -4.96", "Si 0.20 -1.91 -6.30"]}, "notes_on_the_results": {"doubts": ["The run reached its limit of time at 700 fs, so more might yet have happened."]}, "run_times": ["r²SCAN relaxation in VASP (176 atoms): 3,871 s on 32 vCPUs (AMD EPYC).", "single points of a free atom or molecule in VASP, in several spin states (r²SCAN), 2 runs (1 to 3 atoms): 32 to 83 s each on 16 vCPUs (AMD EPYC).", "a leg of a r²SCAN trajectory in VASP, 8 runs (177 atoms): 2,889 to 8,252 s each on 32 vCPUs (AMD EPYC, Intel Xeon).", "single points in VASP (r²SCAN, r²SCAN+rVV10, PBEsol, RPBE), 3 runs (174 to 177 atoms): 392 to 600 s each on 32 vCPUs (AMD EPYC).", "single points of a free atom or molecule in VASP, in several spin states (r²SCAN, r²SCAN+rVV10, PBEsol, RPBE), 2 runs (1 to 3 atoms): 54 to 129 s each on 16 vCPUs (AMD EPYC, Intel Xeon).", "r²SCAN relaxation in VASP, after an impact (174 atoms): 6,966 s on 32 vCPUs (AMD EPYC).", "r²SCAN relaxation in VASP, after an impact (3 atoms): 221 s on 4 vCPUs (Intel Xeon).", "single point in VASP (r²SCAN), 2 runs (174 to 176 atoms): 490 to 701 s each on 32 vCPUs (AMD EPYC, Intel Xeon).", "r²SCAN single point in VASP, with Bader's charges by critic2 (176 atoms): 1,008 s on 32 vCPUs (AMD EPYC)."]}